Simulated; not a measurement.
{"formula": "Mg9Ge5", "space_group": "R-3", "property": "effective masses", "method": {"name": "r²SCAN without spin–orbit coupling or phonons, as the bare bands' conductivity masses, averaged over each edge's carriers at 300 K", "program": "The DFT code and BoltzTraP2 26.3.1", "known_error": "In our tests against HSE06 with spin–orbit coupling, r²SCAN's mean masses were 8% off for the electrons of 12 semiconductors and 13% off for the holes of nine, which were mostly too light."}, "notes": ["A carrier's mass is the harmonic mean over directions.", "The distance to the next band is the least at one k-point, among the states within 0.1 eV of the edge.", "Coordinates of k are in the reciprocal axes of the conventional cell."], "caution": "The crystal's structure or ground state is in some doubt; see the notes after the results.", "values": {"electron_mass_mₑ": 0.23, "electron_masses_by_direction_mₑ": {"in the ab plane": 0.24, "along c": 0.22}, "electron_density_of_states_mass_mₑ": 0.49, "effective_density_of_conduction_states_at_300_K_per_cm3": 8.6e+18, "conduction_bottom_at": "zone-boundary point k = (0.5, 0.5, 0)", "distance_to_the_next_conduction_band_eV": 0.11, "hole_mass_mₑ": 0.23, "hole_masses_by_direction_mₑ": {"in the ab plane": 1.0, "along c": 0.092}, "hole_density_of_states_mass_mₑ": 0.44, "effective_density_of_valence_states_at_300_K_per_cm3": 7.3e+18, "valence_top_at": "Γ", "distance_to_the_next_valence_band_eV": 0.2}, "structure": {"cell": {"a": 12.447, "c": 12.516}, "sites": [["Mg", "18f", 0.0755, 0.224, 0.252], ["Mg", "18f", 0.0731, 0.2357, 0.5815], ["Mg", "18f", 0.0762, 0.2349, 0.9161], ["Ge", "6c", 0, 0, 0.1429], ["Ge", "6c", 0, 0, 0.3608], ["Ge", "18f", 0.0012, 0.3373, 0.7498]], "relaxed_in": "r²SCAN", "starting_structure": "a guess, made by putting other elements into another crystal's structure, and relaxing or resizing it with learned potentials"}, "ground_state": {"method": "r²SCAN", "program": "dft", "energy_above_hull_meV_per_atom": 68, "magnetic_order": "none"}, "notes_on_the_results": {"notes": ["The remaining notes are on the crystal's structure and ground state.", "In r²SCAN, a gap as narrow as this crystal's is often half the real one, or less."]}, "run_times": {"this_property": ["r²SCAN single point with band energies, 6 runs (28 atoms, 54 k-points): from 16 s (bands at 23 k-points) to 62 s (bands at 320 k-points) on 16 vCPUs (AMD EPYC), summing to 4.2 min.", "BoltzTraP2, band interpolation and Boltzmann transport (28 atoms, 8 bands, 694 irreducible k-points): 19 s on 4 vCPUs (AMD EPYC).", "Together these used 68 vCPU-minutes."]}}